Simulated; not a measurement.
{"material": "Pm-3m SrTiO₃(100) on P6₃/mmc CuScO₂(11-20)", "family": "junctions of semiconductors and insulators", "design": {"substrate": "CuScO2", "film": "SrTiO3", "fit": 1}, "method": "One abrupt interface between two stoichiometric slabs in vacuum, at 0 K, with the film strained to the substrate. Indices are on the axes of each space group's standard setting. Each crystal was relaxed beforehand in r²SCAN+rVV10 in VASP. The learned potential PET-MAD ranked its faces and endings, and with D3 chose the arrangement, and but for magnetic metals and some other magnets set the film's thinning and inner displacements and each slab's far face, which DFT holds as they are. r²SCAN+rVV10 in our DFT code (PAW, 480 eV, dipole correction) relaxed up to 6 Å on each side of the interface, and the same atoms of each slab alone, for up to three pairs of endings. The values are those of the pair with the highest work of separation less the cost of its two cuts, which is the potential's less what the bare slabs gain in DFT. Band edges are those of the unstrained bulk crystals in HSE06, plus any spin–orbit shift from r²SCAN in VASP, lined up by the atoms' potentials in each slab's middle, and followed to the interface along any field there.", "check_against_measurements": {"summary": "The valence offsets were compared with published measurements on 103 pairs, whatever face was measured, and the conduction offsets on 40, many of them derived from measured gaps. They were 0.91 and 0.93 eV off (root mean square). Half of the valence offsets were within 0.38 eV, but 19 missed by over 1 eV, and the worst by 3.9 eV. Sorted afterwards, those with a face that is said to be made neutral by a partly filled plane, or with a warning of a field, did no better than predicting no change, and those with a gap of over 6 eV were about 1.2 eV off. The work and the dipole are unchecked. About a fifth of the library was added after this comparison: most of its magnets, ordered alloys and semimetals, every crystal of over 24 atoms, and those with Pr, Nd or a noble gas.", "properties": {"valence offset": {"bar": "missed, with a mean error in a change of 0.92 eV, against a bar of 0.35 and 1.76 for predicting no change", "least_change_taken_as_resolved": "0.95 eV"}, "conduction offset": {"bar": "missed, with a mean error in a change of 0.70 eV, against a bar of 0.35 and 1.42 for predicting no change", "least_change_taken_as_resolved": "0.95 eV"}}}, "warnings": ["Nothing tests how far the two crystals would react in time, or whether this interface could be grown. Other faces, endings or oxygen contents can give very different values."], "caution": "Some of these results are doubtful; see the notes after them.", "substrate": {"formula": "CuScO2", "space_group": "P6_3/mmc", "lattice_lengths_A": [3.212, 3.212, 11.378], "face": "(11-20)", "cells_in_the_ending": 1, "outer_planes_before_relaxing": "Cu₂Sc₂O₄, Cu₂Sc₂O₄ at 1.6 Å", "on_the_relaxed_bare_face": "each element's outermost atom lies at a depth of 0.0 Å for O, 0.1 Å for Sc and 0.1 Å for Cu", "hse06_gap_eV": 3.65, "r2scan_rvv10_gap_without_spin_orbit_coupling_eV": 2.55, "spin_orbit_coupling_included": true, "bare_ionisation_energy_eV": 4.91, "bare_electron_affinity_eV": 1.26}, "film": {"formula": "SrTiO3", "space_group": "Pm-3m", "lattice_lengths_A": [3.902, 3.902, 3.902], "face": "(100)", "cells_in_the_ending": 1, "outer_planes_before_relaxing": "TiO₂, SrO at 2.0 Å", "on_the_relaxed_bare_face": "each element's outermost atom lies at a depth of 0.0 Å for O, 0.1 Å for Ti and 1.8 Å for Sr", "note": "The lattice lengths are the unstrained crystal's, and the bare levels the strained film's.", "hse06_gap_eV": 3.34, "r2scan_rvv10_gap_without_spin_orbit_coupling_eV": 2.27, "spin_orbit_coupling_included": true, "bare_ionisation_energy_eV": 7.09, "bare_electron_affinity_eV": 3.76}, "fit": "4 cells of SrTiO₃(100) on 1 of CuScO₂(11-20), with [011] along [1-100], in 63.3 Å² and 196 atoms; the film is strained by +3.1% and +0.8% in the plane and −0.9% along its normal", "values": {"valence_offset_eV": -1.36, "conduction_offset_eV": -1.67, "work_of_separation_J_per_m2": 1.64, "shortest_distance_across_A": 1.93, "interface_dipole_eV": 0.83, "alignment": "staggered (type II), with the lower conduction edge in SrTiO₃ and the higher valence edge in CuScO₂"}, "standard_errors": {"work_of_separation_J_per_m2": 0.02, "valence_offset_eV": 0.16, "conduction_offset_eV": 0.16, "interface_dipole_eV": 1.08, "shortest_distance_across_A": 0.06}, "definitions": {"valence_offset_eV": "The film's valence edge less the substrate's.", "conduction_offset_eV": "The film's conduction edge less the substrate's.", "work_of_separation_J_per_m2": "The energy to part the interface into two relaxed slabs, with the film still strained.", "shortest_distance_across_A": "The shortest distance between an atom of the substrate and one of the film.", "interface_dipole_eV": "How far joining raises the film's levels against the substrate's, from where a common vacuum level puts them.", "standard_errors": "Rough allowances for tied endings, a field in a slab, charge in r²SCAN's bands or a semimetal's gap on the k-mesh. They aren't statistical, and leave out the method's own error."}, "search": ["the learned potential PET-MAD, with D3's dispersion, relaxed 32 placings of 2 pairs of endings, and has a work of separation of 1.75 J/m² for this one", "CuScO₂ ends, before relaxing and in one cell of its face, in Cu₂Sc₂O₄, Cu₂Sc₂O₄ at 1.6 Å", "SrTiO₃ ends, before relaxing and in one cell of its face, in TiO₂, SrO at 2.0 Å"], "other_endings": ["in the same DFT with SrTiO₃ ending in SrO, TiO₂ at 2.0 Å, which ranks 0.03 J/m² behind: valence offset −1.04 eV, conduction offset −1.36 eV, dipole −1.32 eV and work of separation 1.60 J/m², with a bare ionisation energy of 4.63 eV for SrTiO₃ and O–Sc nearest across (its joined cell's furthest atom, of Sr, moved 0.26 Å)", "another pair of endings ties with the first, in this ranking or in the potential's alone, so its values could have come first"], "bonding": "shortest distance across 1.93 Å (Ti–O, the film's atom first); contacts within 1.17 times their covalent radii and 0.7 Å of both atoms' shortest: Ti–O 6.3 per nm² at 1.93–2.28 Å, O–Sc 6.3 per nm² at 2.02–2.51 Å", "structure": {"cell_A": [[5.564, 0.0, 0.0], [0.0, 11.378, 0.0], [0.0, 0.0, 50.4]], "symbols": "Cu Cu Sc Sc O O O O Cu Cu Sc Sc O O O O Cu Cu Sc Sc O O O O Cu Cu Sc Sc O O O O Cu Cu Sc Sc O O O O Cu Cu Sc Sc O O O O Cu Cu Sc Sc O O O O Cu Cu Sc Sc O O O O Cu Cu Sc Sc O O O O Cu Cu Sc Sc O O O O Cu Cu Sc Sc O O O O Cu Cu Sc Sc O O O O Sr O Ti O O Sr O Ti O O Sr O Ti O O Sr O Ti O O Sr O Ti O O Sr O Ti O O Sr O Ti O O Sr O Ti O O Sr O Ti O O Sr O Ti O O Sr O Ti O O Sr O Ti O O Sr O Ti O O Sr O Ti O O Sr O Ti O O Sr O Ti O O Sr O Ti O O Sr O Ti O O Sr O Ti O O Sr O Ti O O", "substrate_atoms": 96, "positions_from_the_learned_potential_A": [[1.07, 2.84, 6.8], [4.5, 8.53, 6.8], [2.78, 11.37, 6.78], [2.78, 5.68, 6.78], [1.07, 1.03, 6.66], [4.49, 10.33, 6.67], [4.49, 6.72, 6.66], [1.07, 4.65, 6.67], [3.66, 2.84, 8.26], [1.9, 8.53, 8.26], [5.56, 11.38, 8.09], [5.56, 5.69, 8.09], [3.71, 1.03, 8.21], [1.85, 10.35, 8.21], [1.85, 6.72, 8.21], [3.71, 4.66, 8.21], [0.94, 2.84, 9.78], [4.63, 8.53, 9.78], [2.78, 0.0, 9.85], [2.78, 5.69, 9.85], [0.93, 1.01, 9.8], [4.64, 10.36, 9.8], [4.63, 6.7, 9.8], [0.93, 4.67, 9.8], [3.71, 2.84, 11.39], [1.85, 8.53, 11.39], [5.56, 0.0, 11.39], [5.56, 5.69, 11.39], [3.71, 1.02, 11.39], [1.85, 10.36, 11.39], [1.85, 6.71, 11.39], [3.71, 4.67, 11.39], [0.93, 2.84, 13.0], [4.64, 8.53, 13.0], [2.78, 0.0, 13.0], [2.78, 5.69, 13.0], [0.93, 1.02, 13.0], [4.64, 10.36, 13.0], [4.64, 6.71, 13.0], [0.93, 4.67, 13.0], [3.71, 2.84, 14.61], [1.85, 8.53, 14.61], [5.56, 0.0, 14.61], [5.56, 5.69, 14.61], [3.71, 1.02, 14.61], [1.85, 10.36, 14.61], [1.85, 6.71, 14.61], [3.71, 4.67, 14.61], [0.93, 2.84, 16.21], [4.64, 8.53, 16.21], [2.78, 0.0, 16.21], [2.78, 5.69, 16.21], [0.93, 1.02, 16.21], [4.64, 10.36, 16.21], [4.64, 6.71, 16.21], [0.93, 4.67, 16.21], [3.71, 2.84, 17.82], [1.85, 8.53, 17.82], [5.56, 0.0, 17.82], [5.56, 5.69, 17.82], [3.71, 1.02, 17.82], [1.85, 10.36, 17.82], [1.85, 6.71, 17.82], [3.71, 4.67, 17.82], [0.93, 2.83, 19.42], [4.63, 8.55, 19.42], [2.8, 11.38, 19.47], [2.76, 5.69, 19.38], [0.95, 1.01, 19.45], [4.66, 10.37, 19.45], [4.61, 6.73, 19.36], [0.91, 4.65, 19.38], [3.72, 2.81, 21.04], [1.85, 8.55, 21.03], [0.04, 11.38, 21.06], [5.52, 5.71, 20.96], [3.74, 0.99, 21.1], [1.9, 10.37, 21.1], [1.81, 6.73, 20.92], [3.69, 4.63, 20.92], [0.96, 2.86, 22.54], [4.67, 8.56, 22.56], [2.86, 11.38, 22.79], [2.73, 5.62, 22.49], [1.03, 1.05, 22.67], [4.71, 10.4, 22.74], [4.55, 6.73, 22.46], [0.85, 4.66, 22.52], [3.68, 2.95, 24.14], [1.62, 8.55, 23.68], [0.09, 0.13, 24.24], [5.44, 5.7, 24.13], [3.81, 1.08, 24.35], [1.77, 10.29, 24.28], [1.76, 6.73, 23.99], [3.54, 4.8, 24.12], [4.11, 3.83, 43.5], [1.3, 3.82, 43.74], [1.33, 3.83, 41.87], [5.48, 2.4, 41.82], [5.48, 5.25, 41.82], [4.1, 3.83, 39.82], [1.3, 3.82, 39.87], [1.31, 3.82, 37.96], [5.48, 2.4, 37.96], [5.48, 5.24, 37.96], [4.09, 3.82, 36.02], [1.31, 3.82, 36.02], [1.31, 3.82, 34.09], [5.48, 2.4, 34.09], [5.48, 5.24, 34.09], [4.09, 3.82, 32.15], [1.31, 3.82, 32.15], [1.25, 3.91, 30.27], [5.53, 2.32, 30.36], [5.46, 5.16, 30.26], [4.06, 4.14, 28.24], [0.99, 3.58, 28.26], [1.31, 3.51, 26.48], [0.3, 1.78, 26.09], [0.07, 4.49, 25.74], [4.11, 9.52, 43.5], [1.3, 9.5, 43.74], [1.33, 9.52, 41.87], [5.48, 8.08, 41.82], [5.48, 10.94, 41.82], [4.1, 9.52, 39.82], [1.3, 9.51, 39.87], [1.31, 9.51, 37.96], [5.48, 8.09, 37.96], [5.48, 10.93, 37.96], [4.09, 9.51, 36.02], [1.31, 9.51, 36.02], [1.31, 9.51, 34.09], [5.48, 8.09, 34.09], [5.48, 10.93, 34.09], [4.09, 9.51, 32.15], [1.31, 9.51, 32.15], [1.27, 9.59, 30.24], [5.5, 8.09, 30.3], [5.49, 10.9, 30.3], [4.12, 9.51, 28.26], [1.1, 9.52, 28.22], [1.47, 9.8, 26.33], [4.59, 7.08, 25.34], [5.34, 10.54, 26.07], [1.33, 6.68, 43.5], [4.08, 6.66, 43.74], [4.11, 6.68, 41.87], [2.7, 5.24, 41.82], [2.7, 8.09, 41.82], [1.32, 6.67, 39.82], [4.08, 6.66, 39.87], [4.09, 6.67, 37.96], [2.7, 5.24, 37.96], [2.7, 8.09, 37.96], [1.31, 6.67, 36.02], [4.09, 6.67, 36.02], [4.09, 6.67, 34.09], [2.7, 5.24, 34.09], [2.7, 8.09, 34.09], [1.31, 6.67, 32.15], [4.09, 6.67, 32.15], [4.07, 6.8, 30.15], [2.62, 5.21, 30.11], [2.68, 8.09, 30.16], [1.25, 6.79, 28.33], [4.27, 6.71, 28.37], [2.93, 6.53, 25.51], [2.45, 5.2, 26.68], [2.18, 8.05, 26.35], [1.33, 0.99, 43.5], [4.08, 0.97, 43.74], [4.11, 0.99, 41.87], [2.7, 10.93, 41.82], [2.7, 2.4, 41.82], [1.32, 0.98, 39.82], [4.08, 0.97, 39.87], [4.09, 0.98, 37.96], [2.7, 10.93, 37.96], [2.7, 2.4, 37.96], [1.31, 0.98, 36.02], [4.09, 0.98, 36.02], [4.09, 0.98, 34.09], [2.7, 10.93, 34.09], [2.7, 2.4, 34.09], [1.31, 0.98, 32.15], [4.09, 0.98, 32.15], [4.12, 1.08, 30.25], [2.7, 10.9, 30.14], [2.76, 2.38, 30.14], [1.33, 0.97, 28.45], [4.38, 0.91, 28.29], [4.11, 1.08, 26.46], [2.71, 11.04, 26.71], [3.0, 2.5, 26.59]], "relaxed_positions_A": [[1.07, 2.84, 6.8], [4.5, 8.53, 6.8], [2.78, 11.37, 6.78], [2.78, 5.68, 6.78], [1.07, 1.03, 6.66], [4.49, 10.33, 6.67], [4.49, 6.72, 6.66], [1.07, 4.65, 6.67], [3.66, 2.84, 8.26], [1.9, 8.53, 8.26], [5.56, 11.38, 8.09], [5.56, 5.69, 8.09], [3.71, 1.03, 8.21], [1.85, 10.35, 8.21], [1.85, 6.72, 8.21], [3.71, 4.66, 8.21], [0.94, 2.84, 9.78], [4.63, 8.53, 9.78], [2.78, 0.0, 9.85], [2.78, 5.69, 9.85], [0.93, 1.01, 9.8], [4.64, 10.36, 9.8], [4.63, 6.7, 9.8], [0.93, 4.67, 9.8], [3.71, 2.84, 11.39], [1.85, 8.53, 11.39], [5.56, 0.0, 11.39], [5.56, 5.69, 11.39], [3.71, 1.02, 11.39], [1.85, 10.36, 11.39], [1.85, 6.71, 11.39], [3.71, 4.67, 11.39], [0.93, 2.84, 13.0], [4.64, 8.53, 13.0], [2.78, 0.0, 13.0], [2.78, 5.69, 13.0], [0.93, 1.02, 13.0], [4.64, 10.36, 13.0], [4.64, 6.71, 13.0], [0.93, 4.67, 13.0], [3.71, 2.84, 14.61], [1.85, 8.53, 14.61], [5.56, 0.0, 14.61], [5.56, 5.69, 14.61], [3.71, 1.02, 14.61], [1.85, 10.36, 14.61], [1.85, 6.71, 14.61], [3.71, 4.67, 14.61], [0.93, 2.84, 16.21], [4.64, 8.53, 16.21], [2.78, 0.0, 16.21], [2.78, 5.69, 16.21], [0.93, 1.02, 16.21], [4.64, 10.36, 16.21], [4.64, 6.71, 16.21], [0.93, 4.67, 16.21], [3.71, 2.84, 17.82], [1.85, 8.53, 17.82], [5.56, 0.0, 17.82], [5.56, 5.69, 17.82], [3.71, 1.02, 17.82], [1.85, 10.36, 17.82], [1.85, 6.71, 17.82], [3.71, 4.67, 17.82], [0.93, 2.83, 19.42], [4.63, 8.55, 19.42], [2.8, 11.38, 19.46], [2.76, 5.69, 19.38], [0.94, 1.01, 19.45], [4.66, 10.37, 19.46], [4.61, 6.73, 19.37], [0.91, 4.65, 19.38], [3.71, 2.81, 21.05], [1.85, 8.55, 21.05], [0.04, 11.37, 21.06], [5.52, 5.71, 20.96], [3.74, 0.99, 21.11], [1.9, 10.37, 21.1], [1.81, 6.73, 20.93], [3.69, 4.63, 20.93], [0.96, 2.86, 22.55], [4.67, 8.56, 22.57], [2.85, 11.37, 22.78], [2.72, 5.61, 22.5], [1.03, 1.05, 22.67], [4.71, 10.4, 22.74], [4.55, 6.74, 22.47], [0.84, 4.66, 22.53], [3.68, 2.95, 24.14], [1.64, 8.55, 23.67], [0.09, 0.13, 24.24], [5.44, 5.7, 24.14], [3.81, 1.07, 24.36], [1.77, 10.29, 24.29], [1.76, 6.74, 24.0], [3.55, 4.81, 24.14], [4.11, 3.83, 43.5], [1.3, 3.81, 43.74], [1.33, 3.83, 41.87], [5.48, 2.39, 41.82], [5.48, 5.25, 41.82], [4.1, 3.83, 39.82], [1.3, 3.82, 39.87], [1.31, 3.82, 37.96], [5.48, 2.4, 37.96], [5.48, 5.24, 37.96], [4.09, 3.82, 36.03], [1.31, 3.82, 36.03], [1.31, 3.82, 34.09], [5.48, 2.4, 34.09], [5.48, 5.24, 34.09], [4.09, 3.82, 32.16], [1.31, 3.82, 32.16], [1.25, 3.91, 30.27], [5.52, 2.32, 30.37], [5.46, 5.16, 30.27], [4.07, 4.13, 28.24], [0.98, 3.59, 28.27], [1.31, 3.52, 26.49], [0.29, 1.79, 26.1], [0.06, 4.5, 25.76], [4.11, 9.52, 43.5], [1.3, 9.5, 43.74], [1.33, 9.52, 41.87], [5.48, 8.08, 41.82], [5.48, 10.94, 41.82], [4.1, 9.51, 39.82], [1.3, 9.51, 39.87], [1.31, 9.51, 37.96], [5.48, 8.09, 37.96], [5.48, 10.93, 37.96], [4.09, 9.51, 36.03], [1.31, 9.51, 36.03], [1.31, 9.51, 34.09], [5.48, 8.09, 34.09], [5.48, 10.93, 34.09], [4.09, 9.51, 32.16], [1.31, 9.51, 32.16], [1.28, 9.59, 30.23], [5.5, 8.09, 30.31], [5.49, 10.9, 30.3], [4.11, 9.51, 28.26], [1.1, 9.51, 28.23], [1.47, 9.79, 26.31], [4.59, 7.09, 25.34], [5.34, 10.56, 26.08], [1.33, 6.68, 43.5], [4.08, 6.66, 43.74], [4.11, 6.68, 41.87], [2.7, 5.24, 41.82], [2.7, 8.09, 41.82], [1.32, 6.67, 39.82], [4.08, 6.66, 39.87], [4.09, 6.66, 37.96], [2.7, 5.24, 37.96], [2.7, 8.09, 37.96], [1.31, 6.66, 36.03], [4.09, 6.66, 36.03], [4.09, 6.66, 34.09], [2.7, 5.24, 34.09], [2.7, 8.09, 34.09], [1.31, 6.66, 32.16], [4.09, 6.66, 32.16], [4.08, 6.8, 30.16], [2.62, 5.21, 30.12], [2.68, 8.09, 30.17], [1.25, 6.79, 28.34], [4.27, 6.71, 28.37], [2.93, 6.52, 25.51], [2.45, 5.19, 26.69], [2.19, 8.05, 26.37], [1.33, 0.99, 43.5], [4.08, 0.97, 43.74], [4.11, 0.99, 41.87], [2.7, 10.93, 41.82], [2.7, 2.4, 41.82], [1.32, 0.98, 39.82], [4.08, 0.97, 39.87], [4.09, 0.98, 37.96], [2.7, 10.93, 37.96], [2.7, 2.4, 37.96], [1.31, 0.98, 36.03], [4.09, 0.98, 36.03], [4.09, 0.98, 34.09], [2.7, 10.93, 34.09], [2.7, 2.4, 34.09], [1.31, 0.98, 32.16], [4.09, 0.98, 32.16], [4.12, 1.08, 30.25], [2.7, 10.9, 30.15], [2.75, 2.38, 30.15], [1.33, 0.97, 28.44], [4.38, 0.91, 28.29], [4.1, 1.08, 26.46], [2.71, 11.04, 26.71], [2.99, 2.5, 26.61]], "largest_force_eV_per_A": 0.045}, "notes_on_the_results": {"warnings": ["The joined cell has rearranged, moving an atom of O in SrTiO₃ by 1.7 Å, and another search could end elsewhere.", "The crystals have begun to react or mix, and the values include that. These atoms have lost at least half of their shortest bonds to their own crystal, and are bonded to the other: 2 O of SrTiO₃ (from Ti to Sc)."]}, "run_times": ["structure search with the learned potential PET-MAD and D3 (196 atoms): 674 s on 16 vCPUs (AMD EPYC).", "r²SCAN+rVV10 potentials and edges of a bulk crystal in our DFT code, 2 runs (5 to 8 atoms): 4 s each on 16 vCPUs (AMD EPYC).", "HSE06 band edges of a bulk crystal in our DFT code, 2 runs (5 to 8 atoms): 5 to 6 s each on 16 vCPUs (AMD EPYC, Intel Xeon).", "r²SCAN+rVV10 relaxation of a slab in our DFT code, 5 runs (96 to 196 atoms): 74 to 1,106 s each on 16 vCPUs (AMD EPYC, Intel Xeon).", "r²SCAN+rVV10 single point of a slab in our DFT code, 5 runs (96 to 196 atoms): 55 to 273 s each on 16 vCPUs (AMD EPYC, Intel Xeon)."]}